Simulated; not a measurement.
{"series": "Competing phases: perovskite BaTiO₃ with n times 1 Sn for Ti, with its cations in a quasi-random order, stress-free", "what_changes": "the share", "about": "These values are gathered from the members' own records, and the series may have further members that aren't given here. A pair of members is compared in the methods that have both. The methods disagree on it if two put it in opposite orders, each by more than any stated margin, and it's otherwise too close to tell if one is within that margin. Signs are counted likewise. A percentage is null where the mean size is within the margin. Agreement between methods doesn't show that they're right.", "quantities": [{"quantity": "its energy over the compounds into which it could split, in meV per formula unit", "methods_and_checks": ["DFT in VASP at 0 K, in small ordered cells, from structures that the learned potential PET-MAD proposed. Each functional has its own relaxations, but for HSE06, which is on the r²SCAN+rVV10 structures. For such cells it has no check against measurements. A doped cell is one arrangement in one shape of cell, either of which can decide the sign of a change."], "members": [{"member": "n = 1 in 8 formula units, Ba₈Ti₇SnO₂₄", "r²SCAN+rVV10": -5.7, "PBEsol": -6.6, "LDA": -5.7, "HSE06": -4.5}, {"member": "n = 2 in 8 formula units, Ba₈Ti₆Sn₂O₂₄", "note": "As the cell repeats, its added Sn atoms form endless rows of sites under 4 Å apart.", "r²SCAN+rVV10": -4.0, "PBEsol": -3.4, "LDA": 0.0, "HSE06": -5.1}, {"member": "n = 3 in 8 formula units, Ba₈Ti₅Sn₃O₂₄", "note": "As the cell repeats, its added Sn atoms form endless sheets of sites under 4 Å apart.", "r²SCAN+rVV10": -2.6, "PBEsol": -2.0, "LDA": 0.3, "HSE06": -1.4}, {"member": "n = 4 in 8 formula units, Ba₈Ti₄Sn₄O₂₄", "note": "As the cell repeats, its added Sn atoms form an endless network of sites under 4 Å apart.", "r²SCAN+rVV10": -4.0, "PBEsol": -4.1, "LDA": -3.1, "HSE06": -0.9}, {"member": "n = 5 in 8 formula units, Ba₈Ti₃Sn₅O₂₄", "note": "As the cell repeats, its remaining Ti atoms form endless sheets of sites under 4 Å apart.", "r²SCAN+rVV10": -3.0, "PBEsol": -2.5, "LDA": -1.1, "HSE06": -0.3}, {"member": "n = 6 in 8 formula units, Ba₈Ti₂Sn₆O₂₄", "note": "As the cell repeats, its remaining Ti atoms form endless rows of sites under 4 Å apart.", "r²SCAN+rVV10": -3.2, "PBEsol": -2.7, "LDA": -1.8, "HSE06": -0.5}, {"member": "n = 7 in 8 formula units, Ba₈TiSn₇O₂₄", "r²SCAN+rVV10": -0.4, "PBEsol": -0.7, "LDA": -3.6, "HSE06": 5.5}], "agreement": {"margin": 1.5, "all methods": {"on_each_member's_sign": {"agree": 1, "disagree": 1, "too_close_to_tell": 5}, "on_each_pair's_order": {"agree": 5, "disagree": 6, "too_close_to_tell": 10}}, "PBEsol against r²SCAN+rVV10": {"on_each_member's_sign": {"agree": 6, "disagree": 0, "too_close_to_tell": 1}, "on_each_pair's_order": {"agree": 10, "disagree": 0, "too_close_to_tell": 11}, "mean_difference": 0.129, "mean_absolute_difference_as_percent_of_the_mean_size": 15.3, "mean_absolute_difference_in_changes_between_members_as_percent_of_their_mean_size": 35.0}, "LDA against r²SCAN+rVV10": {"on_each_member's_sign": {"agree": 3, "disagree": 0, "too_close_to_tell": 4}, "on_each_pair's_order": {"agree": 6, "disagree": 4, "too_close_to_tell": 11}, "mean_difference": 1.13, "mean_absolute_difference_as_percent_of_the_mean_size": 62.4, "mean_absolute_difference_in_changes_between_members_as_percent_of_their_mean_size": 144.2}, "HSE06 against r²SCAN+rVV10": {"on_each_member's_sign": {"agree": 2, "disagree": 0, "too_close_to_tell": 5}, "on_each_pair's_order": {"agree": 10, "disagree": 0, "too_close_to_tell": 11}, "mean_difference": 2.24, "mean_absolute_difference_as_percent_of_the_mean_size": 78.2, "mean_absolute_difference_in_changes_between_members_as_percent_of_their_mean_size": 133.5}}}]}